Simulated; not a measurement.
{"series": "Adsorption of CH2 on monoclinic HfO₂(-111)", "what_changes": "how the surface is ended", "about": "These values are gathered from the members' own records, and the series may have further members that aren't given here. A pair of members is compared in the methods that have both. The methods disagree on it if two put it in opposite orders, each by more than any stated margin, and it's otherwise too close to tell if one is within that margin. Signs are counted likewise. A percentage is null where the mean size is within the margin. Agreement between methods doesn't show that they're right.", "quantities": [{"quantity": "adsorption energy, in eV", "methods_and_checks": ["Plane-wave PAW DFT, with one adsorbate in a periodic slab's cell. A learned potential proposed the poses, r²SCAN+rVV10 relaxed the best, and the other functionals took its lowest structure, which they relaxed again on metals and left as it was elsewhere, so another form may be lower in them. Each value is for the lowest structure found in which the adsorbate stays whole, counted from the clean slab and the free adsorbate, and is negative for binding. A member that reacted in every start, or in effect in its lowest structure, is missing. Reactions weren't searched for and no barrier was calculated, so a member with no remark on a lower product may be only metastable too. Members can also differ in their cell, as each one's coverage shows, and unlike surfaces in their slab's thickness and in how fully they're ended."], "members": [{"member": "bare monoclinic HfO₂(-111)", "note": "0.8 per nm²; C bonded to the surface's Hf at 2.30 Å, with 1 Hf–O bond of the slab opened; its class is unchecked against measurements", "r²SCAN+rVV10": -3.01, "rev-vdW-DF2": -3.17, "RPBE-D3": -2.99, "HSE06-D3": -3.26, "ωB97M-V": -3.25}, {"member": "fluorinated monoclinic HfO₂(-111), with 18.3 F per nm²", "note": "0.8 per nm²; C bonded to the surface's Hf at 2.27 Å, with 1 Hf–F bond of the slab opened; counted from a metastable form of the clean slab; its class is unchecked against measurements", "r²SCAN+rVV10": -1.98, "rev-vdW-DF2": -2.17, "RPBE-D3": -1.84, "HSE06-D3": -2.15, "ωB97M-V": -2.33}, {"member": "hydroxylated monoclinic HfO₂(-111), with 2.3 terminal OH and 2.3 bridging OH per nm²", "note": "0.8 per nm²; C bonded to the surface's Hf at 2.26 Å, with 1 Hf–O bond of the slab opened; the search also met a lower product of a reaction, at -3.78 eV in r²SCAN+rVV10; its class is unchecked against measurements", "r²SCAN+rVV10": -2.62, "rev-vdW-DF2": -2.81, "RPBE-D3": -2.61, "HSE06-D3": -2.83, "ωB97M-V": -2.91}], "agreement": {"margin": 0.05, "all methods": {"on_each_member's_sign": {"agree": 3, "disagree": 0}, "on_each_pair's_order": {"agree": 3, "disagree": 0}}, "rev-vdW-DF2 against r²SCAN+rVV10": {"on_each_member's_sign": {"agree": 3, "disagree": 0}, "on_each_pair's_order": {"agree": 3, "disagree": 0}, "mean_difference": -0.18, "mean_absolute_difference_as_percent_of_the_mean_size": 7.1, "mean_absolute_difference_in_changes_between_members_as_percent_of_their_mean_size": 2.9}, "RPBE-D3 against r²SCAN+rVV10": {"on_each_member's_sign": {"agree": 3, "disagree": 0}, "on_each_pair's_order": {"agree": 3, "disagree": 0}, "mean_difference": 0.0567, "mean_absolute_difference_as_percent_of_the_mean_size": 2.2, "mean_absolute_difference_in_changes_between_members_as_percent_of_their_mean_size": 12.6}, "HSE06-D3 against r²SCAN+rVV10": {"on_each_member's_sign": {"agree": 3, "disagree": 0}, "on_each_pair's_order": {"agree": 3, "disagree": 0}, "mean_difference": -0.21, "mean_absolute_difference_as_percent_of_the_mean_size": 8.3, "mean_absolute_difference_in_changes_between_members_as_percent_of_their_mean_size": 7.8}, "ωB97M-V against r²SCAN+rVV10": {"on_each_member's_sign": {"agree": 3, "disagree": 0}, "on_each_pair's_order": {"agree": 3, "disagree": 0}, "mean_difference": -0.293, "mean_absolute_difference_as_percent_of_the_mean_size": 11.6, "mean_absolute_difference_in_changes_between_members_as_percent_of_their_mean_size": 10.7}}}]}